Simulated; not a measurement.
{"formula": "BaGd2Si2S8", "space_group": "Cc", "property": "Bader charges", "method": {"name": "r²SCAN, with Bader's analysis of the density", "program": "our DFT code", "known_error": "In our tests on over 100 crystals, our DFT code's and VASP's mean charges of an element differed by 0.01 e in the median, and by about 0.3 e at most, in perchlorates, where our DFT code's match a calculation with all the electrons."}, "notes": ["A Bader charge is not an oxidation state: in a salt it's usually smaller, and in an alloy it also counts how the atoms share the space.", "Our own script averages the atoms' charges, and gives any maximum of the density on a bond between two like atoms of a non-metal or metalloid to those atoms.", "The remaining notes are on the crystal's structure and ground state.", "The gap in r²SCAN is typically 20 to 30% too narrow, by our tests.", "r²SCAN can choose the wrong magnetic order, or give one to a crystal that really has none."], "caution": "The crystal's structure or ground state is in some doubt; see the notes after the results.", "structure": {"cell": {"a": 15.348, "b": 9.261, "c": 10.259, "beta": 120.29}, "sites": [["Ba", "4a", 0, 0.0644, 0], ["Gd", "4a", 0.1678, 0.4025, 0.4998], ["Gd", "4a", 0.3225, 0.0694, 0.011], ["Si", "4a", 0.2403, 0.2687, 0.2313], ["Si", "4a", 0.4036, 0.2231, 0.7695], ["S", "4a", 0.1658, 0.2652, 0.9902], ["S", "4a", 0.1759, 0.1448, 0.34], ["S", "4a", 0.2295, 0.4832, 0.2932], ["S", "4a", 0.255, 0.1484, 0.7016], ["S", "4a", 0.3825, 0.1789, 0.3005], ["S", "4a", 0.3845, 0.4287, 0.6711], ["S", "4a", 0.4866, 0.094, 0.701], ["S", "4a", 0.4885, 0.2175, 0.0104]], "relaxed_in": "r²SCAN", "starting_structure": "a guess, made by putting other elements into another crystal's structure, and relaxing or resizing it with learned potentials"}, "values": {"mean_charges_e": {"Ba": 1.54, "Gd": 2.0, "Si": 2.71, "S": -1.37}, "mean_basin_volumes_Å3": {"Ba": 27.0, "Gd": 17.4, "Si": 5.4, "S": 30.3}}, "ground_state": {"method": "r²SCAN", "program": "our DFT code", "energy_above_hull_meV_per_atom": 0, "magnetic_order": "antiferromagnetic", "kind_of_order_is_decided_in_this_method": false}, "notes_on_the_results": {"notes": ["The remaining notes are on the crystal's structure and ground state.", "The magnetic order is undecided, since the lowest states are too close to rank with confidence."]}, "run_times": {"this_property": ["Our DFT code, r²SCAN single point with Bader charges (26 atoms, 60 k-points, spin-polarised): 99 s on 16 vCPUs (AMD EPYC)."]}}